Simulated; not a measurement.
{"material": "Fm-3m CdO(100) on P2₁/c ZrO₂(11-1)", "family": "junctions of semiconductors and insulators", "design": {"substrate": "ZrO2", "film": "CdO", "fit": 1}, "method": "One abrupt interface between two stoichiometric slabs in vacuum, at 0 K, with the film strained to the substrate. Indices are on the axes of each space group's standard setting. Each crystal was relaxed beforehand in r²SCAN+rVV10 in VASP. The learned potential PET-MAD ranked its faces and endings, and with D3 chose the arrangement, and but for magnetic metals and some other magnets set the film's thinning and inner displacements and each slab's far face, which DFT holds as they are. r²SCAN+rVV10 in our DFT code (PAW, 480 eV, dipole correction) relaxed up to 6 Å on each side of the interface, and the same atoms of each slab alone, for up to three pairs of endings. The values are those of the pair with the highest work of separation less the cost of its two cuts, which is the potential's less what the bare slabs gain in DFT. Band edges are those of the unstrained bulk crystals in HSE06, plus any spin–orbit shift from r²SCAN in VASP, lined up by the atoms' potentials in each slab's middle, and followed to the interface along any field there.", "check_against_measurements": {"summary": "The valence offsets were compared with published measurements on 103 pairs, whatever face was measured, and the conduction offsets on 40, many of them derived from measured gaps. They were 0.91 and 0.93 eV off (root mean square). Half of the valence offsets were within 0.38 eV, but 19 missed by over 1 eV, and the worst by 3.9 eV. Sorted afterwards, those with a face that is said to be made neutral by a partly filled plane, or with a warning of a field, did no better than predicting no change, and those with a gap of over 6 eV were about 1.2 eV off. The work and the dipole are unchecked. About a fifth of the library was added after this comparison: most of its magnets, ordered alloys and semimetals, every crystal of over 24 atoms, and those with Pr, Nd or a noble gas.", "properties": {"valence offset": {"bar": "missed, with a mean error in a change of 0.92 eV, against a bar of 0.35 and 1.76 for predicting no change", "least_change_taken_as_resolved": "0.95 eV"}, "conduction offset": {"bar": "missed, with a mean error in a change of 0.70 eV, against a bar of 0.35 and 1.42 for predicting no change", "least_change_taken_as_resolved": "0.95 eV"}}}, "known_limit": "Our DFT code often warns that a k-mesh, which is shifted off Γ, lacks the crystal's symmetry. For 107 bulk crystals with that warning, the HSE06 gaps were within 0.1 eV of VASP's. Its effect on the slabs is untested.", "warnings": ["Nothing tests how far the two crystals would react in time, or whether this interface could be grown. Other faces, endings or oxygen contents can give very different values."], "caution": "Some of these results are doubtful; see the notes after them.", "substrate": {"formula": "ZrO2", "space_group": "P2_1/c", "lattice_lengths_A": [5.141, 5.22, 5.318], "face": "(11-1)", "cells_in_the_ending": 1, "outer_planes_before_relaxing": "O, O₂ at 0.5 Å, Zr₂O at 1.0 Å, Zr₂O at 1.4 Å", "on_the_relaxed_bare_face": "each element's outermost atom lies at a depth of 0.0 Å for O and 0.9 Å for Zr", "hse06_gap_eV": 5.2, "r2scan_rvv10_gap_without_spin_orbit_coupling_eV": 4.13, "spin_orbit_coupling_included": true, "bare_ionisation_energy_eV": 7.84, "bare_electron_affinity_eV": 2.64}, "film": {"formula": "CdO", "space_group": "Fm-3m", "lattice_lengths_A": [4.706, 4.706, 4.706], "face": "(100)", "cells_in_the_ending": 1, "outer_planes_before_relaxing": "CdO, CdO at 2.4 Å", "on_the_relaxed_bare_face": "each element's outermost atom lies at a depth of 0.0 Å for O and 0.0 Å for Cd", "note": "The lattice lengths are the unstrained crystal's, and the bare levels the strained film's.", "hse06_gap_eV": 0.88, "r2scan_rvv10_gap_without_spin_orbit_coupling_eV": 0.06, "spin_orbit_coupling_included": true, "bare_ionisation_energy_eV": 5.73, "bare_electron_affinity_eV": 4.85}, "fit": "4 cells of CdO(100) on 1 of ZrO₂(11-1), with [01-1] along [101], in 44.5 Å² and 152 atoms; the film is strained by +2.1% and −1.6% in the plane and +0.0% along its normal", "values": {"valence_offset_eV": 0.44, "conduction_offset_eV": -3.88, "work_of_separation_J_per_m2": 1.12, "shortest_distance_across_A": 2.12, "interface_dipole_eV": -1.67, "alignment": "straddling (type I), with the lower conduction edge in CdO and the higher valence edge in CdO"}, "standard_errors": {}, "definitions": {"valence_offset_eV": "The film's valence edge less the substrate's.", "conduction_offset_eV": "The film's conduction edge less the substrate's.", "work_of_separation_J_per_m2": "The energy to part the interface into two relaxed slabs, with the film still strained.", "shortest_distance_across_A": "The shortest distance between an atom of the substrate and one of the film.", "interface_dipole_eV": "How far joining raises the film's levels against the substrate's, from where a common vacuum level puts them."}, "search": ["the learned potential PET-MAD, with D3's dispersion, relaxed 32 placings, and has a work of separation of 1.10 J/m² for this one", "ZrO₂ ends, before relaxing and in one cell of its face, in O, O₂ at 0.5 Å, Zr₂O at 1.0 Å, Zr₂O at 1.4 Å", "CdO ends, before relaxing and in one cell of its face, in CdO, CdO at 2.4 Å"], "other_endings": [], "bonding": "shortest distance across 2.12 Å (O–Zr, the film's atom first); contacts within 1.17 times their covalent radii and 0.7 Å of both atoms' shortest: O–Zr 4.5 per nm² at 2.12–2.34 Å, Cd–O 6.7 per nm² at 2.21–2.41 Å", "structure": {"cell_A": [[6.774, 0.0, 0.0], [3.25, 6.566, 0.0], [0.0, 0.0, 56.0]], "symbols": "O O O Zr O Zr Zr O Zr O O O O O O Zr O Zr Zr O Zr O O O O O O Zr O Zr Zr O Zr O O O O O O Zr O Zr Zr O Zr O O O O O O Zr O Zr Zr O Zr O O O O O O Zr O Zr Zr O Zr O O O Cd O Cd O Cd O Cd O Cd O Cd O Cd O Cd O Cd O Cd O Cd O Cd O Cd O Cd O Cd O Cd O Cd O Cd O Cd O Cd O Cd O Cd O Cd O Cd O Cd O Cd O Cd O Cd O Cd O Cd O Cd O Cd O Cd O Cd O Cd O Cd O Cd O Cd O Cd O Cd O", "substrate_atoms": 72, "positions_from_the_learned_potential_A": [[4.4, 2.14, 7.4], [1.41, 1.27, 7.85], [6.15, 4.51, 7.94], [6.16, 2.23, 8.29], [6.01, 0.11, 8.33], [4.51, 5.89, 8.57], [7.93, 5.18, 8.85], [3.12, 4.3, 8.55], [3.01, 2.24, 8.83], [3.23, 0.07, 9.36], [7.78, 3.2, 9.55], [4.98, 2.36, 9.9], [4.26, 6.18, 10.54], [8.24, 5.46, 10.93], [2.77, 2.03, 11.12], [6.24, 6.39, 11.47], [6.05, 4.34, 11.62], [8.02, 3.4, 11.7], [4.73, 2.78, 11.89], [6.7, 1.85, 12.02], [9.74, 6.4, 12.16], [3.22, 4.19, 12.48], [4.5, 0.75, 12.67], [4.93, 6.53, 13.04], [7.8, 3.82, 13.73], [4.98, 3.03, 14.11], [9.51, 6.17, 14.3], [2.99, 3.96, 14.63], [2.79, 1.92, 14.78], [4.75, 1.02, 14.89], [1.48, 0.35, 15.05], [6.69, 6.01, 15.16], [6.49, 3.98, 15.31], [6.74, 1.76, 15.64], [4.5, 4.9, 15.83], [8.45, 4.11, 16.21], [4.55, 1.4, 16.89], [1.73, 0.62, 17.27], [6.26, 3.75, 17.46], [6.51, 1.54, 17.79], [9.56, 6.07, 17.95], [4.75, 5.17, 18.06], [8.25, 4.5, 18.21], [3.44, 3.6, 18.32], [3.24, 1.56, 18.48], [6.74, 5.91, 18.81], [1.25, 2.48, 19.0], [5.2, 1.7, 19.38], [4.55, 5.55, 20.06], [8.5, 4.76, 20.43], [3.01, 1.35, 20.61], [6.51, 5.7, 20.96], [6.32, 3.68, 21.2], [1.5, 2.75, 21.24], [5.01, 2.07, 21.4], [6.94, 1.18, 21.4], [3.2, 5.73, 21.64], [3.52, 3.5, 21.96], [4.76, 0.07, 22.15], [5.16, 6.02, 22.51], [8.15, 2.95, 23.24], [5.23, 2.26, 23.64], [3.01, 5.43, 23.75], [3.34, 3.24, 24.12], [3.12, 1.2, 24.71], [5.05, 0.25, 24.52], [4.98, 6.2, 24.48], [6.96, 5.24, 24.38], [6.87, 3.25, 24.89], [7.01, 1.05, 25.08], [4.85, 4.26, 25.26], [2.05, 3.52, 25.62], [7.35, 3.18, 48.59], [5.68, 1.54, 48.6], [5.69, 1.54, 46.27], [7.35, 3.18, 46.27], [7.35, 3.18, 43.94], [5.69, 1.54, 43.94], [5.69, 1.54, 41.59], [7.35, 3.18, 41.59], [7.35, 3.18, 39.24], [5.69, 1.54, 39.24], [5.69, 1.54, 36.88], [7.35, 3.18, 36.88], [7.35, 3.18, 34.53], [5.69, 1.54, 34.53], [5.69, 1.54, 32.18], [7.35, 3.18, 32.18], [7.37, 3.17, 29.83], [5.71, 1.5, 29.83], [5.57, 1.53, 27.57], [6.91, 3.16, 27.14], [3.96, 3.18, 48.59], [2.3, 1.54, 48.6], [2.3, 1.54, 46.27], [3.96, 3.18, 46.27], [3.96, 3.18, 43.94], [2.3, 1.54, 43.94], [2.3, 1.54, 41.59], [3.96, 3.18, 41.59], [3.96, 3.18, 39.24], [2.3, 1.54, 39.24], [2.3, 1.54, 36.88], [3.96, 3.18, 36.88], [3.96, 3.18, 34.53], [2.3, 1.54, 34.53], [2.3, 1.54, 32.18], [3.96, 3.18, 32.18], [3.92, 3.18, 29.92], [2.27, 1.54, 29.86], [2.16, 1.74, 27.21], [3.84, 3.05, 27.76], [3.89, 6.47, 48.59], [9.0, 4.82, 48.6], [9.0, 4.82, 46.27], [3.89, 6.47, 46.27], [3.89, 6.47, 43.94], [9.01, 4.83, 43.94], [9.01, 4.83, 41.59], [3.89, 6.47, 41.59], [3.89, 6.47, 39.24], [9.01, 4.83, 39.24], [9.01, 4.83, 36.88], [3.89, 6.47, 36.88], [3.89, 6.47, 34.53], [9.01, 4.83, 34.53], [9.01, 4.83, 32.18], [3.89, 6.47, 32.18], [3.92, 6.46, 29.82], [8.91, 4.89, 29.69], [2.47, 4.85, 27.36], [4.28, 6.47, 27.54], [7.28, 6.47, 48.59], [5.62, 4.82, 48.6], [5.62, 4.82, 46.27], [7.28, 6.47, 46.27], [7.28, 6.47, 43.94], [5.62, 4.83, 43.94], [5.62, 4.83, 41.59], [7.28, 6.47, 41.59], [7.28, 6.47, 39.24], [5.62, 4.83, 39.24], [5.62, 4.83, 36.88], [7.28, 6.47, 36.88], [7.28, 6.47, 34.53], [5.62, 4.83, 34.53], [5.62, 4.83, 32.18], [7.28, 6.47, 32.18], [7.25, 6.49, 29.89], [5.71, 4.81, 29.85], [5.55, 4.76, 27.54], [7.98, 6.46, 26.55]], "relaxed_positions_A": [[4.4, 2.14, 7.4], [1.41, 1.27, 7.85], [6.15, 4.51, 7.94], [6.16, 2.23, 8.29], [6.01, 0.11, 8.33], [4.51, 5.89, 8.57], [7.93, 5.18, 8.85], [3.12, 4.3, 8.55], [3.01, 2.24, 8.83], [3.23, 0.07, 9.36], [7.78, 3.2, 9.55], [4.98, 2.36, 9.9], [4.26, 6.18, 10.54], [8.24, 5.46, 10.93], [2.77, 2.03, 11.12], [6.24, 6.39, 11.47], [6.05, 4.34, 11.62], [8.02, 3.4, 11.7], [4.73, 2.78, 11.89], [6.7, 1.85, 12.02], [9.74, 6.4, 12.16], [3.22, 4.19, 12.48], [4.5, 0.75, 12.67], [4.93, 6.53, 13.04], [7.8, 3.82, 13.73], [4.98, 3.03, 14.11], [9.51, 6.17, 14.3], [2.99, 3.96, 14.63], [2.79, 1.92, 14.78], [4.75, 1.02, 14.89], [1.48, 0.35, 15.05], [6.69, 6.01, 15.16], [6.49, 3.98, 15.31], [6.74, 1.76, 15.64], [4.5, 4.9, 15.83], [8.45, 4.11, 16.21], [4.55, 1.4, 16.89], [1.73, 0.62, 17.27], [6.26, 3.75, 17.46], [6.51, 1.54, 17.79], [9.56, 6.07, 17.95], [4.75, 5.17, 18.06], [8.25, 4.5, 18.21], [3.44, 3.6, 18.32], [3.24, 1.56, 18.48], [6.74, 5.91, 18.81], [1.25, 2.48, 19.0], [5.2, 1.7, 19.38], [4.55, 5.55, 20.06], [8.49, 4.76, 20.44], [3.01, 1.34, 20.62], [6.52, 5.69, 20.95], [6.32, 3.67, 21.21], [1.5, 2.74, 21.23], [5.01, 2.07, 21.39], [6.94, 1.18, 21.41], [3.21, 5.73, 21.63], [3.51, 3.5, 21.96], [4.76, 0.07, 22.17], [5.17, 6.02, 22.51], [8.14, 2.93, 23.24], [5.22, 2.25, 23.65], [3.01, 5.42, 23.76], [3.34, 3.24, 24.11], [3.11, 1.19, 24.75], [5.05, 0.24, 24.5], [4.98, 6.18, 24.47], [6.96, 5.24, 24.39], [6.87, 3.24, 24.86], [7.01, 1.05, 25.1], [4.85, 4.24, 25.27], [2.04, 3.5, 25.62], [7.35, 3.17, 48.58], [5.69, 1.53, 48.58], [5.69, 1.53, 46.26], [7.35, 3.17, 46.25], [7.35, 3.17, 43.93], [5.69, 1.53, 43.93], [5.69, 1.53, 41.57], [7.35, 3.17, 41.57], [7.35, 3.17, 39.22], [5.69, 1.53, 39.22], [5.69, 1.53, 36.87], [7.35, 3.17, 36.87], [7.35, 3.17, 34.51], [5.69, 1.53, 34.51], [5.69, 1.53, 32.16], [7.35, 3.17, 32.16], [7.38, 3.16, 29.77], [5.71, 1.48, 29.84], [5.6, 1.51, 27.55], [6.93, 3.15, 27.2], [3.96, 3.17, 48.58], [2.3, 1.53, 48.58], [2.31, 1.53, 46.26], [3.96, 3.17, 46.25], [3.97, 3.17, 43.93], [2.31, 1.53, 43.93], [2.31, 1.53, 41.57], [3.97, 3.17, 41.57], [3.97, 3.17, 39.22], [2.31, 1.53, 39.22], [2.31, 1.53, 36.87], [3.97, 3.17, 36.87], [3.97, 3.17, 34.51], [2.31, 1.53, 34.51], [2.31, 1.53, 32.16], [3.97, 3.17, 32.16], [3.92, 3.16, 29.9], [2.29, 1.52, 29.87], [2.19, 1.71, 27.12], [3.85, 3.04, 27.75], [3.9, 6.45, 48.58], [9.01, 4.81, 48.58], [9.01, 4.81, 46.26], [3.9, 6.45, 46.25], [3.9, 6.45, 43.93], [9.01, 4.81, 43.93], [9.01, 4.81, 41.57], [3.9, 6.45, 41.57], [3.9, 6.45, 39.22], [9.01, 4.81, 39.22], [9.01, 4.81, 36.87], [3.9, 6.45, 36.87], [3.9, 6.45, 34.51], [9.01, 4.81, 34.51], [9.01, 4.81, 32.16], [3.9, 6.45, 32.16], [3.93, 6.45, 29.8], [8.92, 4.88, 29.7], [2.48, 4.83, 27.34], [4.29, 6.46, 27.54], [7.28, 6.45, 48.58], [5.62, 4.81, 48.58], [5.62, 4.81, 46.26], [7.28, 6.45, 46.25], [7.28, 6.45, 43.93], [5.62, 4.81, 43.93], [5.62, 4.81, 41.57], [7.28, 6.45, 41.57], [7.28, 6.45, 39.22], [5.62, 4.81, 39.22], [5.62, 4.81, 36.87], [7.28, 6.45, 36.87], [7.28, 6.45, 34.51], [5.62, 4.81, 34.51], [5.62, 4.81, 32.16], [7.28, 6.45, 32.16], [7.25, 6.48, 29.86], [5.71, 4.79, 29.85], [5.55, 4.74, 27.52], [7.99, 6.44, 26.56]], "largest_force_eV_per_A": 0.02}, "notes_on_the_results": {"warnings": ["r²SCAN all but closes CdO's gap, so its edges are less sure.", "The crystals have begun to react or mix, and the values include that. These atoms have lost at least half of their shortest bonds to their own crystal, and are bonded to the other: 1 O of CdO (from Cd to Zr)."]}, "run_times": ["structure search with the learned potential PET-MAD and D3 (152 atoms): 411 s on 16 vCPUs (AMD EPYC).", "r²SCAN+rVV10 potentials and edges of a bulk crystal in our DFT code, 2 runs (2 to 12 atoms): 6 s each on 16 vCPUs (AMD EPYC).", "HSE06 band edges of a bulk crystal in our DFT code, 2 runs (2 to 12 atoms): 5 to 7 s each on 16 vCPUs (AMD EPYC).", "r²SCAN+rVV10 relaxation of a slab in our DFT code, 3 runs (72 to 152 atoms): 79 to 1,349 s each on 16 vCPUs (AMD EPYC).", "r²SCAN+rVV10 single point of a slab in our DFT code, 3 runs (72 to 152 atoms): 28 to 196 s each on 16 vCPUs (AMD EPYC, Intel Xeon)."]}